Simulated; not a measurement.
{"series": "Core-level shifts of Bi in silicon", "what_changes": "its site, its partner and the charge", "about": "These values are gathered from the members' own records, and the series may have further members that aren't given here. A pair of members is compared in the methods that have both. The methods disagree on it if two put it in opposite orders, each by more than any stated margin, and it's otherwise too close to tell if one is within that margin. Signs are counted likewise. A percentage is null where the mean size is within the margin. Agreement between methods doesn't show that they're right.", "quantities": [{"quantity": "its Bi 4f shift, against the line of Bi_Si(+1) in the same crystal, in eV", "methods_and_checks": ["Each is a ΔSCF shift in VASP, with a whole core hole, on r²SCAN's structure in a cell of 216 sites, and is positive for a higher binding energy. A small v is a vacancy. This method missed its lab check: r²SCAN's shifts of hosts' atoms were a mean 56% off those measured for the same bonds at surfaces, at interfaces and in films, mostly too large at charged defects and too small at neutral ones, and its shifts of guests were 89% off. That of Si–H in silicon had the wrong sign, and no metal's line was checked. Bi's PAW file holds its 5s and 5p shells frozen. It wasn't tested, but in our tests on gas molecules such files made W's and Pt's 4f shifts 31 and 4% larger than all-electron ΔSCF's in PySCF. With one k-point, atoms that should be alike beside a deep defect in silicon can differ in their places and shifts, and the most shifted of them is the one given. "], "members": [{"member": "Al_Si–Bi_Si(0)", "note": "The Bi has 3 Si at 2.61 Å and 1 Al at 2.66 Å.", "r²SCAN": -0.61, "HSE06": -0.62, "PBEsol": -0.56}, {"member": "B_Si–Bi_Si(0)", "note": "The Bi has 1 B at 2.40 Å and 3 Si at 2.64 Å.", "r²SCAN": -0.4, "HSE06": -0.4, "PBEsol": -0.36}, {"member": "Bi_Si–Bi_Si(0), its first Bi", "note": "The Bi has 3 Si at 2.64 to 2.65 Å and 1 Bi at 3.19 Å.", "r²SCAN": -0.95, "HSE06": -0.96, "PBEsol": -0.86}, {"member": "Bi_Si–Bi_Si(0), its second Bi", "note": "The Bi has 6 Si at 2.59 to 3.16 Å and 1 Bi at 3.19 Å.", "r²SCAN": -0.92, "HSE06": -0.97, "PBEsol": -0.79}, {"member": "Bi_Si–C_Si(+1)", "note": "The Bi has 1 C at 2.40 Å and 3 Si at 2.66 Å. With the hole the lowest empty level lies only 0.13 eV in PBEsol above the highest filled one, at this k-point. So some charge may have fallen towards that hole, or another final state may lie close by, and this shift is less sure.", "r²SCAN": 0.25, "HSE06": 0.29, "PBEsol": 0.22}, {"member": "Bi_Si–C_Si(-1)", "note": "The Bi has 3 Si at 2.65 to 2.66 Å and 1 C at 2.81 Å.", "r²SCAN": -1.31, "HSE06": -1.32, "PBEsol": -1.17}, {"member": "Bi_Si–C_i(+1)", "note": "The Bi has 4 Si at 2.64 to 2.76 Å.", "r²SCAN": -0.08, "HSE06": -0.06, "PBEsol": -0.08}, {"member": "Bi_Si–Cl_i(0)", "note": "The Bi has 9 Si at 2.61 to 3.36 Å and 1 Cl at 2.71 Å.", "r²SCAN": -0.95, "HSE06": -0.99, "PBEsol": -0.83}, {"member": "Bi_Si–F_i(0)", "note": "The Bi has 4 Si at 2.62 to 2.75 Å.", "r²SCAN": -0.63, "HSE06": -0.64, "PBEsol": -0.58}, {"member": "Bi_Si–Ga_Si(0)", "note": "The Bi has 3 Si at 2.61 Å and 1 Ga at 2.67 Å.", "r²SCAN": -0.61, "HSE06": -0.62, "PBEsol": -0.56}, {"member": "Bi_Si–Ge_Si(+1)", "note": "The Bi has 3 Si at 2.62 Å and 1 Ge at 2.66 Å.", "r²SCAN": -0.04, "HSE06": -0.04, "PBEsol": -0.03}, {"member": "Bi_Si–H_i(0)", "note": "The Bi has 4 Si at 2.64 to 2.90 Å.", "r²SCAN": -0.79, "HSE06": -0.8, "PBEsol": -0.72}, {"member": "Bi_Si–In_Si(0)", "note": "The Bi has 3 Si at 2.60 Å and 1 In at 2.79 Å.", "r²SCAN": -0.68, "HSE06": -0.69, "PBEsol": -0.62}, {"member": "Bi_Si–N_Si(0)", "note": "The Bi has 3 Si at 2.63 Å and 1 N at 2.97 Å.", "r²SCAN": -1.01, "HSE06": -1.02, "PBEsol": -0.91}, {"member": "Bi_Si–N_i(+2)", "note": "The Bi has 4 Si at 2.64 to 2.77 Å. With the hole the far atoms feel only part of the charge that they do of a hole in the perfect crystal (73% in r²SCAN and 66% in PBEsol). So some charge may have fallen towards that hole, or another final state may lie close by, and this shift is less sure.", "r²SCAN": 0.24, "HSE06": 0.3, "PBEsol": 0.2}, {"member": "Bi_Si–N_i(0)", "note": "The Bi has 4 Si at 2.62 to 2.83 Å.", "r²SCAN": -0.88, "HSE06": -0.89, "PBEsol": -0.79}, {"member": "Bi_Si–Pt_Si(+1)", "note": "The Bi has 3 Si at 2.57 to 2.65 Å and 1 Pt at 2.62 Å. In the search for starts, another spin was too close to this closed shell to tell which is lower.", "r²SCAN": -0.45, "HSE06": -0.43, "PBEsol": -0.41}, {"member": "Bi_Si–S_Si(+1)", "note": "The Bi has 3 Si at 2.63 Å and 1 S at 3.16 Å.", "r²SCAN": -0.77, "HSE06": -0.77, "PBEsol": -0.67}, {"member": "Bi_Si–Sb_Si(0)", "note": "The Bi has 3 Si at 2.64 to 2.65 Å and 1 Sb at 3.14 Å.", "r²SCAN": -0.94, "HSE06": -0.95, "PBEsol": -0.84}, {"member": "Bi_Si–Se_Si(+1)", "note": "The Bi has 3 Si at 2.63 Å and 1 Se at 3.21 Å.", "r²SCAN": -0.77, "HSE06": -0.77, "PBEsol": -0.67}, {"member": "Bi_Si–Si_i(+1)", "note": "The Bi has 4 Si at 2.62 to 2.66 Å.", "r²SCAN": -0.29, "HSE06": -0.28, "PBEsol": -0.25}, {"member": "Bi_Si–Si_i(-1)", "note": "The Bi has 7 Si at 2.52 to 3.24 Å. With the hole the far atoms feel only part of the charge that they do of a hole in the perfect crystal (66% in PBEsol). So some charge may have fallen towards that hole, or another final state may lie close by, and this shift is less sure.", "r²SCAN": -1.8, "HSE06": -1.9, "PBEsol": -1.56}, {"member": "Bi_Si–Sn_Si(+1)", "note": "The Bi has 3 Si at 2.60 to 2.61 Å and 1 Sn at 2.79 Å.", "r²SCAN": -0.13, "HSE06": -0.13, "PBEsol": -0.12}, {"member": "Bi_Si–Te_Si(+1)", "note": "The Bi has 3 Si at 2.63 Å and 1 Te at 3.23 Å.", "r²SCAN": -0.74, "HSE06": -0.75, "PBEsol": -0.65}, {"member": "Bi_Si–Zn_Si(-1)", "note": "The Bi has 3 Si at 2.62 Å and 1 Zn at 2.65 Å.", "r²SCAN": -1.09, "HSE06": -1.09, "PBEsol": -1.0}], "agreement": {"margin": 0.1, "all methods": {"on_each_member's_sign": {"agree": 23, "disagree": 0, "too_close_to_tell": 2}, "on_each_pair's_order": {"agree": 256, "disagree": 0, "too_close_to_tell": 44}}, "HSE06 against r²SCAN": {"on_each_member's_sign": {"agree": 23, "disagree": 0, "too_close_to_tell": 2}, "on_each_pair's_order": {"agree": 263, "disagree": 0, "too_close_to_tell": 37}, "mean_difference": -0.006, "mean_absolute_difference_as_percent_of_the_mean_size": 2.6, "mean_absolute_difference_in_changes_between_members_as_percent_of_their_mean_size": 5.3}, "PBEsol against r²SCAN": {"on_each_member's_sign": {"agree": 23, "disagree": 0, "too_close_to_tell": 2}, "on_each_pair's_order": {"agree": 257, "disagree": 0, "too_close_to_tell": 43}, "mean_difference": 0.0696, "mean_absolute_difference_as_percent_of_the_mean_size": 10.8, "mean_absolute_difference_in_changes_between_members_as_percent_of_their_mean_size": 12.2}}}]}